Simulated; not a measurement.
{"formula": "Rb2Si3B2O10", "space_group": "Fdd2", "property": "Bader charges", "method": {"name": "r²SCAN, with Bader's analysis of the density", "program": "our DFT code", "known_error": "In our tests on over 100 crystals, our DFT code's and VASP's mean charges of an element differed by 0.01 e in the median, and by about 0.3 e at most, in perchlorates, where our DFT code's match a calculation with all the electrons."}, "notes": ["A Bader charge is not an oxidation state: in a salt it's usually smaller, and in an alloy it also counts how the atoms share the space.", "Our own script averages the atoms' charges, and gives any maximum of the density on a bond between two like atoms of a non-metal or metalloid to those atoms.", "The remaining notes are on the crystal's structure and ground state.", "The gap in r²SCAN is typically 20 to 30% too narrow, by our tests."], "values": {"mean_charges_e": {"Rb": 0.9, "Si": 3.33, "B": 2.45, "O": -1.67}, "mean_basin_volumes_Å3": {"Rb": 26.1, "Si": 2.7, "B": 1.1, "O": 15.6}}, "structure": {"cell": {"a": 16.408, "b": 17.732, "c": 6.085}, "sites": [["Rb", "16b", 0.0447, 0.196, 0], ["Si", "8a", 0, 0, 0.8996], ["Si", "16b", 0.0475, 0.086, 0.491], ["B", "16b", 0.0953, 0.4571, 0.7623], ["O", "16b", 0.0482, 0.417, 0.9297], ["O", "16b", 0.0571, 0.0531, 0.743], ["O", "16b", 0.0579, 0.4468, 0.5443], ["O", "16b", 0.0721, 0.1746, 0.4993], ["O", "16b", 0.104, 0.038, 0.322]], "relaxed_in": "r²SCAN", "starting_structure": "a guess, made by putting other elements into another crystal's structure, and relaxing or resizing it with learned potentials"}, "ground_state": {"method": "r²SCAN", "program": "our DFT code", "energy_above_hull_meV_per_atom": 0, "magnetic_order": "none"}, "run_times": {"this_property": ["Our DFT code, r²SCAN single point with Bader charges (34 atoms, 81 k-points): 40 s on 16 vCPUs (Intel Xeon)."]}}